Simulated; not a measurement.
{"formula": "CaNi6B4", "space_group": "P-3m1", "property": "orbital make-up of the electronic states", "method": {"name": "r²SCAN, with Löwdin's projections of the states", "program": "our DFT code", "known_error": "In our tests on 61 crystals, our DFT code and VASP agreed within 0.05 eV on a centre and 1 point on a share nine times in ten, but another choice of orbitals often changes a share by 10 to 60% of itself, and typically moves a centre by 0.1 eV, or by 0.3 for an early metal's d and 0.7 for a metal's p."}, "notes": ["Our DFT code projects the states on free atoms' orbitals, made orthogonal by Löwdin's method, and our own script averages over energy, so counts and shares are approximate.", "A shell's centre is the mean energy of the middle 80% of its filled states, over all its element's atoms, and its marks are the means around their 10% and 90% points. Its count includes its share of the bonds, so a formally empty shell has one too.", "Energies are from the Fermi level, and states are counted down to −12 eV, or −17 for B 2p. A shell may have gaps between its marks, so its centre is a mean and needn't be a level. Weight in a distant band can pull a mark far out, and the centre too.", "Densities of states are of both spins, and are converged to about 5%, except beside narrow peaks and in dips. Those at the Fermi level are averaged over about 0.1 eV, so beside a steep edge they take in its tail.", "The rest of the states lies in shells that aren't named, such as most elements' outer s, or in no orbital, as between the atoms. Most metals' empty p shells aren't projected on, so their neighbours' counts and shares take in part of that weight.", "The empty d shell of Ca is projected on for the shares, and not for the counts.", "The d shell of Ca is wide enough to take in part of the neighbours' states, so its weight at the Fermi level can be too high."], "structure": {"cell": {"a": 5.57, "c": 4.793}, "sites": [["Ca", "1a", 0, 0, 0], ["Ni", "6i", 0.4786, 0.5214, 0.2519], ["B", "2d", "1/3", "2/3", 0.5667], ["B", "2d", "1/3", "2/3", 0.9337]], "relaxed_in": "r²SCAN", "starting_structure": "a guess, made by putting other elements into another crystal's structure, and relaxing or resizing it with learned potentials"}, "values": {"filled_shells": {"Ni 3d": {"electrons_per_atom": 8.8, "centre_eV": -2.08, "lower_mark_eV": -4.3, "upper_mark_eV": -0.7}, "B 2p": {"electrons_per_atom": 2.9, "centre_eV": -4.29, "lower_mark_eV": -7.8, "upper_mark_eV": -1.0}}, "states_at_the_fermi_level_per_eV_per_atom": 0.52, "mean_states_per_eV_per_atom_in_ranges_from_the_fermi_level": {"−1.5 to 0 eV": 1.27, "−0.3 to 0 eV": 0.84, "0 to 0.3 eV": 0.36, "0 to 1.5 eV": 0.29}, "shares_at_the_fermi_level_percent": {"Ni 3d": 64, "B 2p": 25, "Ca 3d": 2, "the rest": 8}, "states_at_the_fermi_level_per_eV_per_atom_of_its_element": {"Ca 3d": 0.14, "Ni 3d": 0.61, "B 2p": 0.36}}, "ground_state": {"method": "r²SCAN", "program": "our DFT code", "energy_above_hull_meV_per_atom": 89, "magnetic_order": "none"}, "notes_on_the_results": {"notes": ["Within 1.5 eV of the Fermi level the density of states, per eV and atom and averaged over about 0.1 eV, is highest (1.83) at −1.35 eV. It stays above half of that from −2.63 to −0.58 eV, which reaches beyond those 1.5 eV. Within 1.5 eV of the Fermi level it is lowest (0.23) at +0.65 eV."]}, "run_times": {"this_property": ["Our DFT code, r²SCAN single point with density of states, 2 runs (11 atoms, 8×8×8 k-mesh, 14×14×14 k-mesh for the density of states): 13 to 25 s each on 16 vCPUs.", "Of these, the runs added for the analysis of the shells (methods run: r²SCAN) used 6.7 vCPU-minutes.", "Of these, the runs added for the analysis of the Fermi level (methods run: r²SCAN) used 3.5 vCPU-minutes.", "A calculation may also rest on runs that weren't added for it."]}}